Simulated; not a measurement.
{"material": "Pca2₁ CoAsS(010) on P-31m PbSb₂O₆(10-12)", "family": "junctions of semiconductors and insulators", "design": {"substrate": "PbSb2O6", "film": "CoAsS", "fit": 1}, "method": "One abrupt interface between two stoichiometric slabs in vacuum, at 0 K, with the film strained to the substrate. Indices are on the axes of each space group's standard setting. Each crystal was relaxed beforehand in r²SCAN+rVV10 in VASP. The learned potential PET-MAD ranked its faces and endings, and with D3 chose the arrangement, and but for magnetic metals and some other magnets set the film's thinning and inner displacements and each slab's far face, which DFT holds as they are. r²SCAN+rVV10 in our DFT code (PAW, 480 eV, dipole correction) relaxed up to 6 Å on each side of the interface, and the same atoms of each slab alone, for up to three pairs of endings. The values are those of the pair with the highest work of separation less the cost of its two cuts, which is the potential's less what the bare slabs gain in DFT. Band edges are those of the unstrained bulk crystals in HSE06, plus any spin–orbit shift from r²SCAN in VASP, lined up by the atoms' potentials in each slab's middle, and followed to the interface along any field there.", "check_against_measurements": {"summary": "The valence offsets were compared with published measurements on 103 pairs, whatever face was measured, and the conduction offsets on 40, many of them derived from measured gaps. They were 0.91 and 0.93 eV off (root mean square). Half of the valence offsets were within 0.38 eV, but 19 missed by over 1 eV, and the worst by 3.9 eV. Sorted afterwards, those with a face that is said to be made neutral by a partly filled plane, or with a warning of a field, did no better than predicting no change, and those with a gap of over 6 eV were about 1.2 eV off. The work and the dipole are unchecked. About a fifth of the library was added after this comparison: most of its magnets, ordered alloys and semimetals, every crystal of over 24 atoms, and those with Pr, Nd or a noble gas.", "properties": {"valence offset": {"bar": "missed, with a mean error in a change of 0.92 eV, against a bar of 0.35 and 1.76 for predicting no change", "least_change_taken_as_resolved": "0.95 eV"}, "conduction offset": {"bar": "missed, with a mean error in a change of 0.70 eV, against a bar of 0.35 and 1.42 for predicting no change", "least_change_taken_as_resolved": "0.95 eV"}}}, "warnings": ["Nothing tests how far the two crystals would react in time, or whether this interface could be grown. Other faces, endings or oxygen contents can give very different values."], "substrate": {"formula": "PbSb2O6", "space_group": "P-31m", "lattice_lengths_A": [5.313, 5.313, 5.35], "face": "(10-12)", "cells_in_the_ending": 1, "outer_planes_before_relaxing": "SbO, O at 0.5 Å, PbO₂ at 1.0 Å, SbO at 1.6 Å", "on_the_relaxed_bare_face": "each element's outermost atom lies at a depth of 0.0 Å for O, 0.7 Å for Sb and 1.1 Å for Pb", "hse06_gap_eV": 3.21, "r2scan_rvv10_gap_without_spin_orbit_coupling_eV": 2.53, "spin_orbit_coupling_included": true, "bare_ionisation_energy_eV": 7.38, "bare_electron_affinity_eV": 4.16}, "film": {"formula": "CoAsS", "space_group": "Pca2_1", "lattice_lengths_A": [5.544, 5.55, 5.539], "face": "(010)", "cells_in_the_ending": 1, "outer_planes_before_relaxing": "S₂, Co₂ at 0.6 Å, As₂ at 1.3 Å, As₂ at 2.8 Å", "on_the_relaxed_bare_face": "each element's outermost atom lies at a depth of 0.0 Å for S, 0.8 Å for Co and 1.4 Å for As", "note": "The lattice lengths are the unstrained crystal's, and the bare levels the strained film's.", "hse06_gap_eV": 1.78, "r2scan_rvv10_gap_without_spin_orbit_coupling_eV": 1.12, "spin_orbit_coupling_included": true, "bare_ionisation_energy_eV": 6.13, "bare_electron_affinity_eV": 4.35}, "fit": "2 cells of CoAsS(010) on 1 of PbSb₂O₆(10-12), with [001] along [1-210], in 56.6 Å² and 168 atoms; the film is strained by −4.0% and −4.1% in the plane and +1.5% along its normal", "values": {"valence_offset_eV": 0.92, "conduction_offset_eV": -0.51, "work_of_separation_J_per_m2": 0.72, "shortest_distance_across_A": 2.08, "interface_dipole_eV": -0.32, "alignment": "straddling (type I), with the lower conduction edge in CoAsS and the higher valence edge in CoAsS"}, "standard_errors": {}, "definitions": {"valence_offset_eV": "The film's valence edge less the substrate's.", "conduction_offset_eV": "The film's conduction edge less the substrate's.", "work_of_separation_J_per_m2": "The energy to part the interface into two relaxed slabs, with the film still strained.", "shortest_distance_across_A": "The shortest distance between an atom of the substrate and one of the film.", "interface_dipole_eV": "How far joining raises the film's levels against the substrate's, from where a common vacuum level puts them."}, "search": ["the learned potential PET-MAD, with D3's dispersion, relaxed 32 placings, and has a work of separation of 0.78 J/m² for this one", "PbSb₂O₆ ends, before relaxing and in one cell of its face, in SbO, O at 0.5 Å, PbO₂ at 1.0 Å, SbO at 1.6 Å", "CoAsS ends, before relaxing and in one cell of its face, in S₂, Co₂ at 0.6 Å, As₂ at 1.3 Å, As₂ at 2.8 Å"], "other_endings": [], "bonding": "shortest distance across 2.08 Å (Co–O, the film's atom first); contacts within 1.17 times their covalent radii and 0.7 Å of both atoms' shortest: Co–O 1.8 per nm² at 2.08 Å, S–Sb 3.5 per nm² at 2.51–2.82 Å", "structure": {"cell_A": [[5.313, 0.0, 0.0], [0.0, 10.645, 0.0], [0.0, 0.0, 56.0]], "symbols": "O Sb O O Pb O O Sb O O Sb O O Pb O O Sb O O Sb O O Pb O O Sb O O Sb O O Pb O O Sb O O Sb O O Pb O O Sb O O Sb O O Pb O O Sb O O Sb O O Pb O O Sb O O Sb O O Pb O O Sb O S S Co Co As As As As Co Co S S S S Co Co As As As As Co Co S S S S Co Co As As As As Co Co S S S S Co Co As As As As Co Co S S S S Co Co As As As As Co Co S S S S Co Co As As As As Co Co S S S S Co Co As As As As Co Co S S S S Co Co As As As As Co Co S S", "substrate_atoms": 72, "positions_from_the_learned_potential_A": [[3.21, 9.74, 7.59], [2.95, 7.93, 8.26], [2.01, 6.44, 7.66], [1.05, 0.9, 8.39], [2.6, 4.23, 8.72], [4.58, 7.27, 8.87], [3.68, 1.87, 8.96], [2.65, 0.14, 9.22], [2.05, 8.88, 9.71], [0.67, 3.4, 9.86], [0.03, 1.46, 9.98], [4.32, 10.42, 10.28], [3.61, 4.77, 10.79], [5.3, 8.17, 10.88], [1.68, 0.77, 10.88], [1.01, 5.77, 11.35], [5.31, 4.08, 11.65], [4.68, 2.21, 11.73], [3.29, 7.26, 12.25], [2.64, 5.4, 12.45], [1.64, 3.7, 12.72], [1.01, 8.79, 13.13], [2.66, 1.4, 13.21], [4.31, 4.66, 13.29], [3.66, 9.75, 13.69], [2.66, 8.05, 13.98], [2.02, 6.17, 14.16], [0.64, 0.61, 14.56], [0.0, 9.37, 14.75], [4.31, 7.68, 15.04], [3.66, 2.12, 15.44], [0.0, 5.38, 15.52], [1.65, 8.63, 15.6], [1.01, 3.08, 16.0], [5.31, 1.38, 16.29], [4.67, 10.14, 16.48], [3.3, 4.59, 16.88], [2.66, 2.71, 17.06], [1.65, 1.01, 17.35], [1.01, 6.1, 17.75], [2.66, 9.36, 17.83], [4.31, 1.97, 17.91], [3.66, 7.06, 18.31], [2.66, 5.36, 18.6], [2.02, 3.48, 18.79], [0.64, 8.57, 19.19], [0.0, 6.69, 19.38], [4.31, 4.99, 19.67], [3.66, 10.08, 20.07], [0.0, 2.69, 20.15], [1.65, 5.95, 20.23], [1.01, 0.39, 20.59], [0.01, 9.34, 20.89], [4.66, 7.47, 21.1], [3.23, 1.92, 21.6], [2.64, 0.04, 21.67], [1.65, 8.97, 21.99], [0.97, 3.33, 22.55], [2.8, 6.67, 22.53], [4.34, 10.03, 22.49], [3.66, 4.31, 23.18], [2.61, 2.61, 23.39], [1.96, 0.68, 23.46], [0.8, 5.7, 23.95], [5.31, 3.86, 24.22], [4.3, 2.11, 24.33], [4.18, 7.85, 24.23], [5.3, 10.41, 24.56], [1.59, 3.05, 25.06], [1.26, 7.99, 26.07], [5.26, 6.79, 25.32], [4.52, 4.88, 25.82], [1.35, 8.24, 48.41], [4.01, 9.66, 48.41], [4.72, 7.71, 47.64], [2.06, 10.18, 47.64], [2.67, 1.66, 47.06], [0.01, 0.27, 47.06], [5.31, 8.26, 45.56], [2.65, 9.64, 45.56], [2.02, 2.25, 44.8], [4.67, 10.33, 44.8], [4.02, 1.68, 44.18], [1.37, 0.26, 44.18], [1.37, 8.24, 42.76], [4.03, 9.66, 42.76], [4.66, 7.66, 42.12], [2.01, 10.23, 42.12], [2.63, 1.66, 41.37], [5.29, 0.27, 41.37], [5.29, 8.26, 39.94], [2.63, 9.64, 39.94], [2.01, 2.25, 39.19], [4.66, 10.32, 39.19], [4.02, 1.68, 38.55], [1.37, 0.25, 38.55], [1.37, 8.24, 37.12], [4.03, 9.66, 37.12], [4.66, 7.66, 36.48], [2.01, 10.23, 36.48], [2.63, 1.66, 35.73], [5.29, 0.27, 35.73], [5.29, 8.26, 34.3], [2.63, 9.64, 34.3], [2.01, 2.25, 33.55], [4.66, 10.32, 33.55], [4.02, 1.68, 32.91], [1.37, 0.25, 32.92], [1.37, 8.24, 31.49], [4.02, 9.65, 31.5], [4.67, 7.66, 30.86], [2.01, 10.23, 30.87], [2.65, 1.65, 30.1], [5.3, 0.29, 30.14], [5.3, 8.32, 28.68], [2.64, 9.66, 28.58], [2.06, 2.23, 28.0], [4.7, 10.39, 28.06], [4.0, 1.64, 27.3], [1.32, 0.31, 27.32], [1.35, 2.92, 48.41], [4.01, 4.34, 48.41], [4.72, 2.39, 47.64], [2.06, 4.86, 47.64], [2.67, 6.98, 47.06], [0.01, 5.59, 47.06], [5.31, 2.94, 45.56], [2.65, 4.31, 45.56], [2.02, 7.57, 44.8], [4.67, 5.01, 44.8], [4.02, 7.0, 44.18], [1.37, 5.58, 44.18], [1.37, 2.91, 42.76], [4.03, 4.34, 42.76], [4.66, 2.34, 42.12], [2.01, 4.91, 42.12], [2.63, 6.98, 41.37], [5.29, 5.6, 41.37], [5.29, 2.93, 39.94], [2.63, 4.32, 39.94], [2.01, 7.57, 39.19], [4.66, 5.0, 39.19], [4.02, 7.0, 38.55], [1.37, 5.57, 38.55], [1.37, 2.91, 37.12], [4.03, 4.34, 37.12], [4.66, 2.34, 36.48], [2.01, 4.91, 36.48], [2.63, 6.98, 35.73], [5.29, 5.6, 35.73], [5.29, 2.93, 34.3], [2.63, 4.32, 34.3], [2.01, 7.57, 33.55], [4.66, 5.0, 33.55], [4.02, 7.0, 32.91], [1.37, 5.57, 32.92], [1.37, 2.92, 31.49], [4.03, 4.34, 31.49], [4.68, 2.35, 30.87], [2.02, 4.91, 30.86], [2.62, 6.99, 30.09], [5.3, 5.58, 30.09], [0.01, 2.91, 28.59], [2.7, 4.28, 28.65], [1.96, 7.57, 27.91], [4.72, 5.01, 27.95], [3.97, 7.01, 27.44], [1.42, 5.55, 27.36]], "relaxed_positions_A": [[3.21, 9.74, 7.59], [2.95, 7.93, 8.26], [2.01, 6.44, 7.66], [1.05, 0.9, 8.39], [2.6, 4.23, 8.72], [4.58, 7.27, 8.87], [3.68, 1.87, 8.96], [2.65, 0.14, 9.22], [2.05, 8.88, 9.71], [0.67, 3.4, 9.86], [0.03, 1.46, 9.98], [4.32, 10.42, 10.28], [3.61, 4.77, 10.79], [5.3, 8.17, 10.88], [1.68, 0.77, 10.88], [1.01, 5.77, 11.35], [5.31, 4.08, 11.65], [4.68, 2.21, 11.73], [3.29, 7.26, 12.25], [2.64, 5.4, 12.45], [1.64, 3.7, 12.72], [1.01, 8.79, 13.13], [2.66, 1.4, 13.21], [4.31, 4.66, 13.29], [3.66, 9.75, 13.69], [2.66, 8.05, 13.98], [2.02, 6.17, 14.16], [0.64, 0.61, 14.56], [0.0, 9.37, 14.75], [4.31, 7.68, 15.04], [3.66, 2.12, 15.44], [0.0, 5.38, 15.52], [1.65, 8.63, 15.6], [1.01, 3.08, 16.0], [5.31, 1.38, 16.29], [4.67, 10.14, 16.48], [3.3, 4.59, 16.88], [2.66, 2.71, 17.06], [1.65, 1.01, 17.35], [1.01, 6.1, 17.75], [2.66, 9.36, 17.83], [4.31, 1.97, 17.91], [3.66, 7.06, 18.31], [2.66, 5.36, 18.6], [2.02, 3.48, 18.79], [0.64, 8.57, 19.19], [0.0, 6.69, 19.38], [4.31, 4.99, 19.67], [3.66, 10.08, 20.07], [0.0, 2.69, 20.15], [1.65, 5.95, 20.23], [1.01, 0.39, 20.57], [0.01, 9.34, 20.89], [4.66, 7.48, 21.09], [3.24, 1.92, 21.55], [2.64, 0.05, 21.66], [1.64, 8.99, 21.99], [0.98, 3.35, 22.48], [2.81, 6.69, 22.58], [4.33, 10.03, 22.48], [3.67, 4.32, 23.08], [2.63, 2.64, 23.33], [1.97, 0.71, 23.43], [0.81, 5.73, 23.89], [5.32, 3.9, 24.14], [4.32, 2.14, 24.26], [4.17, 7.83, 24.22], [5.31, 10.46, 24.54], [1.6, 3.08, 24.98], [1.26, 8.0, 26.04], [5.27, 6.78, 25.32], [4.54, 4.87, 25.73], [1.35, 8.21, 48.44], [4.01, 9.63, 48.44], [4.72, 7.68, 47.66], [2.06, 10.15, 47.66], [2.67, 1.63, 47.09], [0.01, 0.24, 47.08], [5.3, 8.23, 45.58], [2.65, 9.61, 45.58], [2.01, 2.22, 44.83], [4.67, 10.3, 44.82], [4.02, 1.65, 44.2], [1.36, 0.23, 44.21], [1.37, 8.21, 42.78], [4.02, 9.63, 42.78], [4.66, 7.64, 42.14], [2.0, 10.21, 42.14], [2.63, 1.63, 41.39], [5.28, 0.25, 41.39], [5.28, 8.23, 39.96], [2.63, 9.61, 39.96], [2.0, 2.22, 39.21], [4.66, 10.3, 39.21], [4.02, 1.65, 38.57], [1.36, 0.22, 38.57], [1.37, 8.21, 37.14], [4.02, 9.63, 37.14], [4.66, 7.64, 36.51], [2.0, 10.21, 36.5], [2.63, 1.63, 35.76], [5.28, 0.25, 35.76], [5.28, 8.23, 34.33], [2.63, 9.61, 34.33], [2.0, 2.22, 33.58], [4.66, 10.3, 33.58], [4.02, 1.65, 32.94], [1.36, 0.22, 32.94], [1.36, 8.21, 31.52], [4.01, 9.62, 31.52], [4.66, 7.63, 30.88], [2.0, 10.21, 30.87], [2.64, 1.63, 30.14], [5.29, 0.25, 30.18], [5.29, 8.27, 28.73], [2.61, 9.65, 28.62], [2.04, 2.21, 28.05], [4.68, 10.35, 28.09], [3.96, 1.62, 27.29], [1.3, 0.29, 27.31], [1.35, 2.89, 48.44], [4.01, 4.31, 48.44], [4.72, 2.36, 47.66], [2.06, 4.83, 47.66], [2.67, 6.95, 47.09], [0.01, 5.56, 47.08], [5.3, 2.91, 45.58], [2.65, 4.29, 45.58], [2.01, 7.54, 44.83], [4.67, 4.98, 44.82], [4.02, 6.97, 44.2], [1.36, 5.55, 44.21], [1.37, 2.89, 42.78], [4.02, 4.31, 42.78], [4.66, 2.31, 42.14], [2.0, 4.88, 42.14], [2.63, 6.95, 41.39], [5.28, 5.57, 41.39], [5.28, 2.91, 39.96], [2.63, 4.29, 39.96], [2.0, 7.55, 39.21], [4.66, 4.97, 39.21], [4.02, 6.97, 38.57], [1.36, 5.54, 38.57], [1.37, 2.89, 37.14], [4.02, 4.31, 37.14], [4.66, 2.31, 36.51], [2.0, 4.88, 36.5], [2.63, 6.95, 35.76], [5.28, 5.57, 35.76], [5.28, 2.91, 34.33], [2.63, 4.29, 34.33], [2.0, 7.55, 33.58], [4.66, 4.97, 33.58], [4.02, 6.97, 32.94], [1.36, 5.54, 32.94], [1.36, 2.89, 31.52], [4.02, 4.31, 31.52], [4.66, 2.32, 30.87], [2.01, 4.89, 30.88], [2.62, 6.97, 30.12], [5.3, 5.55, 30.13], [-0.02, 2.87, 28.63], [2.68, 4.27, 28.7], [1.96, 7.56, 27.95], [4.71, 4.98, 28.0], [3.96, 6.98, 27.45], [1.39, 5.53, 27.39]], "largest_force_eV_per_A": 0.053}, "run_times": ["structure search with the learned potential PET-MAD and D3 (168 atoms): 348 s on 16 vCPUs (Intel Xeon).", "r²SCAN+rVV10 potentials and edges of a bulk crystal in our DFT code, 2 runs (9 to 12 atoms): 5 to 11 s each on 16 vCPUs (AMD EPYC, Intel Xeon).", "HSE06 band edges of a bulk crystal in our DFT code, 2 runs (9 to 12 atoms): 10 to 16 s each on 16 vCPUs (AMD EPYC).", "r²SCAN+rVV10 relaxation of a slab in our DFT code, 3 runs (72 to 168 atoms): 99 to 1,578 s each on 16 vCPUs (AMD EPYC, Intel Xeon).", "r²SCAN+rVV10 single point of a slab in our DFT code, 3 runs (72 to 168 atoms): 22 to 217 s each on 16 vCPUs (AMD EPYC, Intel Xeon)."]}